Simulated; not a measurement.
{"formula": "CsOsF8", "space_group": "P4/nmm", "property": "a calculation that gave no result", "of": {"calculation": "magnetocrystalline anisotropy", "settings": {"functional": "r2SCAN", "self-consistent": false}}, "method": {"name": "magnetocrystalline anisotropy, for the crystal as relaxed in r²SCAN", "program": "dft"}, "notes": ["The remaining notes are on the crystal's structure and ground state.", "The magnetic orders were compared without spin–orbit coupling, which is strong on Os, and can change which is lowest.", "r²SCAN can choose the wrong magnetic order, or give one to a crystal that really has none."], "caution": "The crystal's structure or ground state is in some doubt; see the notes after the results.", "structure": {"origin_choice": 2, "cell": {"a": 7.862, "c": 5.094}, "sites": [["Cs", "2a", 0.75, 0.25, 0], ["Os", "2c", 0.25, 0.25, 0.3839], ["F", "8i", 0.25, 0.0449, 0.5799], ["F", "8j", 0.1054, 0.1054, 0.1823]], "relaxed_in": "r²SCAN", "starting_structure": "a guess, made by putting other elements into another crystal's structure, and relaxing or resizing it with learned potentials"}, "ground_state": {"method": "r²SCAN", "program": "dft", "energy_above_hull_meV_per_atom": 0, "magnetic_order": "antiferromagnetic"}, "notes_on_the_results": {"notes": ["The anisotropy is not settled, since the spins' response to spin–orbit coupling could not be solved in second variation. Self-consistent runs, which don't need that response, weren't made.", "The remaining notes are on the crystal's structure and ground state.", "Without a U, the gap in r²SCAN of a compound with moments on an open d shell can be several times too narrow."]}, "run_times": {"this_calculation": ["r²SCAN single point with force-theorem magnetic anisotropy, stopped by an error (40 atoms, 3×3×3 k-mesh, spin-polarised): 69 s on 16 vCPUs (Intel Xeon).", "r²SCAN single point (40 atoms, 3×3×3 k-mesh, spin-polarised): 25 s on 16 vCPUs (Intel Xeon).", "pymatgen, Ewald sums of magnetic dipoles: 1 s on 4 vCPUs (Intel Xeon).", "Together these used 25 vCPU-minutes."]}}